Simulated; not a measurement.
{"title": "B dissolved in ZrC, between its sites and at its vacancies", "series": ["B in conducting carbides, at vacancies", "B in conducting carbides, between the sites", "Light impurities in ZrC, at C vacancies", "Light impurities in ZrC, at Zr vacancies", "Light impurities in ZrC, between the sites"], "method": "Plane-wave PAW DFT in VASP 6.6.1, in a neutral periodic cell of the ideal crystal, of fixed size, with no spin–orbit coupling. The supercells have no spin, though PBEsol tested the guest's main structures for a moment. The learned potentials PET-OMat-S 1.0 and PET-MAD-S 1.6 proposed structures and shaped the optimiser's steps, and give none of the values. r²SCAN relaxed them with quicker settings: a coarse 2×2×2 k-mesh, a smearing of 0.2 eV, a cutoff of 400 eV, and softer PAW datasets, some with fewer semicore shells. Those also gave the guest's force constants, by central differences with the host held still. Its final energies are single points at 500 eV, with the recommended or harder datasets, on a 5×5×5 mesh in the coarse mesh's density (Harris's energy), extrapolated from a smearing of 0.1 eV to none. For those each structure was given any symmetry that it had within 0.1 Å, and stretched to those datasets' lattice, which was relaxed at 800 eV. r²SCAN+rVV10, PBEsol and RPBE gave single points at those structures on the coarse mesh, stretched to each one's own lattice (for r²SCAN+rVV10 only to first order, by the pressure), and take r²SCAN's correction for the mesh and its force constants. Each relaxed its own gases and elements.", "search": "Each potential relaxed the guest from starts all over the crystal and within 2.8 Å of each vacancy, and shook the lowest forms. Forms with a neighbour of another element in the vacancy, and the guest at that neighbour's site, were also sought. r²SCAN screened the unlike low ones by single points, and relaxed the likeliest. A lower form can be missed, and the guest meets no other defect or guest. Twenty random cases were searched again, harder and from another seed but with the same potentials. They gave no lower interstitial, and one trap that was 0.04 eV lower. ", "definitions": "A solution energy is that of putting one guest atom in the crystal, in the lowest form found, and is positive where that costs energy. It's static unless it has the zero-point energies, of the guest and the gas alone. At a vacancy the guest may take the empty site or lie beside it, and the removed atom joins its own pure element (diamond; hexagonal close-packed Zr), so those energies are lower in a crystal that is poor in that element, and the sites are not for one equilibrium. A binding energy is that gained when an interstitial guest meets a vacancy that is already there. A solubility is the guests per host atom in equilibrium with 1 bar of each named gas, for an ideal gas and guests that don't meet. Above about −2 it only says how far the guest's activity must fall for the solution to be dilute, and any compound that the guest forms with the host would cap it. Values at a temperature count the guest's own harmonic vibrations and its equivalent places, but not the host's vibrations, expansion, melting or changes of phase, which can be worth a decade or two. A relaxation volume is the defect's swelling of the crystal at a fixed shape: the rise in the cell's pressure times its volume, over the bulk modulus for an even scaling of the perfect crystal. A free crystal's can differ much where the crystal is anisotropic or its atoms shift under pressure, and a small one even in sign. The strain energy is roughly what the even swelling would release, and hasn't been taken off.", "known_errors": "We found no sound measurement for this sort of guest and host, so these values are unchecked. In tests, a still finer mesh moved solution and binding energies by up to 0.07 eV (6%) in eight cases, harder datasets at 600 eV by up to 0.04 eV (1%) in six, and a self-consistent density moved five solution energies by up to 0.03 eV (1%). Seventeen metals' vacancies were within 3% of a second program's. The fine mesh's own correction can be 0.6 eV (20 to 60%), so the other methods, which borrow it, aren't wholly independent. The cell's size wasn't tested. Relaxation volumes come from the coarse mesh, and were up to 12% off for five interstitials, and probably about 20% for copper's vacancy, though one doubtful test gave 50%.", "host": {"name": "ZrC", "structure": "rock salt", "space_group": "Fm-3m (225)", "r²SCAN lattice constants, Å": [4.712, 4.712, 4.712], "r²SCAN bulk modulus, under a uniform stretch with no relaxation, GPa": 230, "supercell": "128 sites, about 13 Å or more from their images", "formation energy, eV per atom": {"r²SCAN": -1.06, "r²SCAN+rVV10": -1.07, "PBEsol": -0.93, "RPBE": -0.92}, "r²SCAN mean Bader charges, e": {"Zr": 1.97, "C": -1.97}}, "forms": {"as an interstitial": {"solution energy, eV": {"from α-rhombohedral B": {"static": {"r²SCAN": 2.55, "r²SCAN+rVV10": 2.56, "PBEsol": 2.38, "RPBE": 2.39}}, "from B₂H₆, leaving H₂": {"static": {"r²SCAN": 2.67, "r²SCAN+rVV10": 2.6, "PBEsol": 2.43, "RPBE": 2.53}, "with zero-point energies": {"r²SCAN": 2.35, "r²SCAN+rVV10": 2.28, "PBEsol": 2.12, "RPBE": 2.23}}}, "agreement": "r²SCAN, r²SCAN+rVV10, PBEsol and RPBE put the static solution energy from α-rhombohedral B from 2.38 to 2.56 eV, a spread of 7% of r²SCAN's value.", "log₁₀ of the solubility in this form": {"under B₂H₆ and H₂": {"100 °C": {"r²SCAN": -27.9, "r²SCAN+rVV10": -26.9, "PBEsol": -24.8, "RPBE": -26.2}, "400 °C": {"r²SCAN": -13.0, "r²SCAN+rVV10": -12.4, "PBEsol": -11.3, "RPBE": -12.0}, "800 °C": {"r²SCAN": -5.9, "r²SCAN+rVV10": -5.6, "PBEsol": -4.9, "RPBE": -5.4}}}, "r²SCAN's lowest form": {"form": "The guest lies 1.71 Å from the nearest site, which is one of Zr.", "guest's nearest atoms' distances, Å": {"C": [1.7, 1.7, 1.7], "Zr": [2.13]}, "guest's Bader charge, e": 0.95, "guest's Bader volume, Å³": 4.3, "quanta of the guest's vibrations, meV": [78, 78, 93], "relaxation volume, Å³": 7.7, "strain energy of the fixed cell, eV": 0.03, "atoms around the guest (x y z from it, Å)": "C -0.87 -1.17 -0.87; C -0.87 0.87 1.17; C 1.17 0.87 -0.87; Zr -1.23 1.23 -1.23; Zr -1.02 -1.47 1.47; Zr 1.47 -1.47 -1.02; Zr 1.47 1.02 1.47; C 1.41 -1.41 1.41"}}, "at the C vacancy": {"lone vacancy's formation energy, eV": {"r²SCAN": 1.14, "r²SCAN+rVV10": 1.21, "PBEsol": 0.97, "RPBE": 0.87}, "solution energy, with the making of the vacancy, eV": {"from α-rhombohedral B": {"static": {"r²SCAN": 1.29, "r²SCAN+rVV10": 1.29, "PBEsol": 1.05, "RPBE": 1.07}}, "from B₂H₆, leaving H₂": {"static": {"r²SCAN": 1.41, "r²SCAN+rVV10": 1.32, "PBEsol": 1.11, "RPBE": 1.21}, "with zero-point energies": {"r²SCAN": 1.07, "r²SCAN+rVV10": 0.98, "PBEsol": 0.78, "RPBE": 0.88}}}, "binding energy, eV": {"static": {"r²SCAN": 2.4, "r²SCAN+rVV10": 2.49, "PBEsol": 2.29, "RPBE": 2.19}, "with zero-point energies": {"r²SCAN": 2.42, "r²SCAN+rVV10": 2.51, "PBEsol": 2.31, "RPBE": 2.22}}, "agreement": "r²SCAN, r²SCAN+rVV10, PBEsol and RPBE put the static binding energy from 2.19 to 2.49 eV, a spread of 13% of r²SCAN's value.", "log₁₀ of the vacancies per host atom that would trap half of the guests": {"100 °C": {"r²SCAN": -32.2, "r²SCAN+rVV10": -33.3, "PBEsol": -30.7, "RPBE": -29.4}, "400 °C": {"r²SCAN": -17.6, "r²SCAN+rVV10": -18.3, "PBEsol": -16.8, "RPBE": -16.1}, "800 °C": {"r²SCAN": -10.9, "r²SCAN+rVV10": -11.3, "PBEsol": -10.4, "RPBE": -10.0}}, "in r²SCAN": {"form": "The guest is on a site of C, 0.0 Å from its centre.", "guest's nearest atoms' distances, Å": {"Zr": [2.4, 2.4, 2.4, 2.4, 2.4, 2.4]}, "guest's Bader charge, e": -1.7, "guest's Bader volume, Å³": 15.2, "quanta of the guest's vibrations, meV": [69, 69, 69], "relaxation volume, Å³": 2.7, "strain energy of the fixed cell, eV": 0.0, "atoms around the guest (x y z from it, Å)": "Zr -2.40 0.00 0.00; Zr 0.00 -2.40 0.00; Zr 0.00 0.00 2.40; Zr 0.00 0.00 -2.40; Zr 0.00 2.40 0.00; Zr 2.40 0.00 0.00; C 0.00 2.36 2.36; C 0.00 -2.36 -2.36; C 2.36 0.00 2.36; C 2.36 -2.36 0.00; C -2.36 0.00 -2.36; C -2.36 2.36 0.00; C 2.36 2.36 0.00; C 2.36 0.00 -2.36; C 0.00 2.36 -2.36; C -2.36 -2.36 0.00; C -2.36 0.00 2.36; C 0.00 -2.36 2.36"}}, "at the Zr vacancy": {"lone vacancy's formation energy, eV": {"r²SCAN": 8.07, "r²SCAN+rVV10": 8.36, "PBEsol": 7.74, "RPBE": 7.05}, "solution energy, with the making of the vacancy, eV": {"from α-rhombohedral B": {"static": {"r²SCAN": 6.6, "r²SCAN+rVV10": 6.7, "PBEsol": 6.08, "RPBE": 5.9}}, "from B₂H₆, leaving H₂": {"static": {"r²SCAN": 6.72, "r²SCAN+rVV10": 6.74, "PBEsol": 6.14, "RPBE": 6.04}, "with zero-point energies": {"r²SCAN": 6.37, "r²SCAN+rVV10": 6.38, "PBEsol": 5.79, "RPBE": 5.7}}}, "binding energy, eV": {"static": {"r²SCAN": 4.02, "r²SCAN+rVV10": 4.22, "PBEsol": 4.04, "RPBE": 3.54}, "with zero-point energies": {"r²SCAN": 4.05, "r²SCAN+rVV10": 4.25, "PBEsol": 4.07, "RPBE": 3.58}}, "agreement": "r²SCAN, r²SCAN+rVV10, PBEsol and RPBE put the static binding energy from 3.54 to 4.22 eV, a spread of 17% of r²SCAN's value.", "log₁₀ of the vacancies per host atom that would trap half of the guests": {"100 °C": {"r²SCAN": -54.9, "r²SCAN+rVV10": -57.6, "PBEsol": -55.2, "RPBE": -48.5}, "400 °C": {"r²SCAN": -30.6, "r²SCAN+rVV10": -32.1, "PBEsol": -30.8, "RPBE": -27.1}, "800 °C": {"r²SCAN": -19.4, "r²SCAN+rVV10": -20.3, "PBEsol": -19.5, "RPBE": -17.1}}, "the lone vacancy, in r²SCAN": "Its lowest form found isn't the plain one. Sites with no atom of their own within 0.7 Å: Zr (0.0 Å from the emptied site), C (2.4 Å from the emptied site), C (2.4 Å from the emptied site). An atom of C (1.3 Å from the emptied site) lies off the sites, or shares one. An atom of C (1.3 Å from the emptied site) lies off the sites, or shares one.", "in r²SCAN": {"form": "The guest lies 0.85 Å from the nearest site, which is one of Zr. Sites with no atom of their own within 0.7 Å: Zr (0.9 Å from the guest), C (2.9 Å from the guest). An atom of C (1.7 Å from the guest) lies off the sites, or shares one.", "guest's nearest atoms' distances, Å": {"C": [1.67, 1.8, 1.8, 1.88]}, "guest's Bader charge, e": 1.46, "guest's Bader volume, Å³": 4.1, "quanta of the guest's vibrations, meV": [40, 51, 88], "relaxation volume, Å³": -5.1, "strain energy of the fixed cell, eV": 0.01, "atoms around the guest (x y z from it, Å)": "C 0.44 -1.14 1.14; C 0.45 1.68 0.45; C 0.45 -0.45 -1.68; C -1.78 -0.43 0.43; C 0.53 -0.60 2.55; C 0.53 -2.55 0.60; Zr 0.49 1.86 -1.86; Zr -1.87 -0.49 -1.86; Zr -1.87 1.86 0.49; C -1.88 1.87 -1.87; Zr 0.50 1.86 2.83; Zr 0.50 -2.83 -1.86; Zr -1.88 -2.83 0.50; Zr -1.88 -0.50 2.83; Zr 2.84 1.94 0.49; Zr 2.84 -0.49 -1.94"}}}, "run_times": ["a perfect crystal, relaxed in r²SCAN in VASP, 5 runs (2 to 12 atoms): 39 to 417 s each on 32 vCPUs (AMD EPYC, Intel Xeon).", "a perfect crystal, relaxed in PBEsol in VASP, 4 runs (2 to 12 atoms): 47 to 209 s each on 32 vCPUs (AMD EPYC, Intel Xeon).", "a perfect crystal, relaxed in RPBE in VASP, 4 runs (2 to 12 atoms): 35 to 324 s each on 32 vCPUs (AMD EPYC, Intel Xeon).", "a perfect crystal, relaxed in r²SCAN+rVV10 in VASP, 4 runs (2 to 12 atoms): 68 to 400 s each on 32 vCPUs (AMD EPYC, Intel Xeon).", "a reference gas, relaxed in r²SCAN in VASP, with its vibrations, 2 runs (2 to 8 atoms): 197 to 926 s each on 16 vCPUs (AMD EPYC).", "a reference gas, relaxed in PBEsol in VASP, with its vibrations, 2 runs (2 to 8 atoms): 195 to 347 s each on 16 vCPUs (AMD EPYC).", "a reference gas, relaxed in RPBE in VASP, with its vibrations, 2 runs (2 to 8 atoms): 90 to 338 s each on 16 vCPUs (AMD EPYC).", "a reference gas, relaxed in r²SCAN+rVV10 in VASP, with its vibrations, 2 runs (2 to 8 atoms): 550 to 2,376 s each on 16 vCPUs (AMD EPYC).", "single points in r²SCAN and r²SCAN+rVV10 in VASP, with Bader charges by critic2, and r²SCAN's levels on the fine mesh, 7 runs (127 to 129 atoms): 3,385 to 7,625 s each on 32 vCPUs (AMD EPYC, Intel Xeon).", "a PBEsol single point in VASP, on the coarse mesh, 7 runs (127 to 129 atoms): 794 to 1,030 s each on 16 vCPUs (AMD EPYC, Intel Xeon).", "a RPBE single point in VASP, on the coarse mesh, 7 runs (127 to 129 atoms): 991 to 1,648 s each on 16 vCPUs (AMD EPYC, Intel Xeon).", "a search for forms and paths with the learned potential PET-OMat-S 1.0, which only proposes structures (129 atoms): 381 s on 8 vCPUs (AMD EPYC).", "a search for forms and paths with the learned potential PET-MAD-S 1.6, which only proposes structures (129 atoms): 556 s on 8 vCPUs (AMD EPYC).", "the choice of the next runs, with any further paths from the learned potential PET-OMat-S 1.0, 3 runs: 2 to 4 s each on 4 vCPUs (AMD EPYC).", "a r²SCAN single point in VASP, to screen a proposed structure, 28 runs (127 to 129 atoms): 576 to 1,681 s each on 16 vCPUs (AMD EPYC, Intel Xeon).", "a r²SCAN relaxation in VASP, with the guest's force constants, 6 runs (128 to 129 atoms): 1,918 to 6,170 s each on 32 vCPUs (AMD EPYC, Intel Xeon).", "a r²SCAN search for a saddle in VASP, with the guest's force constants and a descent to its ends (129 atoms): 4,044 s on 32 vCPUs (AMD EPYC).", "PBEsol single points in VASP, with and without spin, 4 runs (128 to 129 atoms): 1,724 to 2,247 s each on 16 vCPUs (Intel Xeon).", "a search for single sites' forms with the learned potential PET-MAD-S 1.6, which only proposes structures, 2 runs (127 atoms): 390 to 514 s each on 4 vCPUs (AMD EPYC).", "a search for single sites' forms with the learned potential PET-OMat-S 1.0, which only proposes structures, 2 runs (127 atoms): 307 to 367 s each on 4 vCPUs (AMD EPYC).", "a r²SCAN relaxation in VASP, 4 runs (127 atoms): 1,384 to 2,158 s each on 32 vCPUs (AMD EPYC, Intel Xeon).", "a search for the guest's forms at a vacancy with the learned potential PET-OMat-S 1.0, which only proposes structures, 4 runs (128 atoms): 120 to 203 s each on 8 vCPUs (AMD EPYC, Intel Xeon).", "a search for the guest's forms at a vacancy with the learned potential PET-MAD-S 1.6, which only proposes structures, 2 runs (128 atoms): 165 to 210 s each on 8 vCPUs (AMD EPYC, Intel Xeon)."]}